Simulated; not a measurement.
{"material": "I-4 Ni₃P(100) on P4₂/mnm GeO₂(100)", "family": "metals on semiconductors and insulators", "design": {"substrate": "GeO2", "film": "Ni3P", "fit": 1}, "method": "One abrupt interface between two stoichiometric slabs in vacuum, at 0 K, with the film strained to the substrate. Indices are on the axes of each space group's standard setting. Each crystal was relaxed beforehand in r²SCAN+rVV10 in VASP. The learned potential PET-MAD ranked its faces and endings, and with D3 chose the arrangement, and but for magnetic metals and some other magnets set the film's thinning and inner displacements and each slab's far face, which DFT holds as they are. r²SCAN+rVV10 in our DFT code (PAW, 480 eV, dipole correction) relaxed up to 6 Å on each side of the interface, and the same atoms of each slab alone, for up to three pairs of endings. The values are those of the pair with the highest work of separation less the cost of its two cuts, which is the potential's less what the bare slabs gain in DFT. Band edges are those of the unstrained bulk crystals in HSE06, plus any spin–orbit shift from r²SCAN in VASP, lined up by the atoms' potentials in each slab's middle, and followed to the interface along any field there.", "check_against_measurements": {"summary": "The barriers were compared with published measurements on 249 pairs, whatever face was measured and with a pair's two barriers related by its measured gap, and were 0.45 eV off for electrons and 0.53 for holes (root mean square), with the largest misses on wide gaps. Their differences between two substrates under one metal beat predicting none, though for electrons only narrowly without the gaps of over 5 eV, but those between two metals on one substrate didn't: they were 0.44 eV off against 0.38, though 70% of those measured at 0.2 eV or more had the right sign. The works were compared with those of 62 pairs, mostly from liquid drops on ceramics or glass and then raised by 28% (the median by which the solid metals' calculated surface energies exceed their liquids' measured surface tensions), and were 0.76 J/m² too high on average, most of all on nitrides, SiC and diamond, and their differences were worse than predicting none (1.04 against 0.54 J/m²). The dipole is unchecked. Where two metals' barriers were calculated to differ by 0.65 eV or more, the measured difference was typically a third of that, so a ranking of metals is the calculation's, and may not hold in real contacts. The 25 electron barriers that were calculated at 0.6 eV or less, with 1.5 eV or more for holes, were 0.5 eV too low on average. About a fifth of the library was added after this comparison: most of its magnets, ordered alloys and semimetals, every crystal of over 24 atoms, and those with Pr, Nd or a noble gas. Eleven electron barriers with those metals, seven of them Cr's, were then 0.77 eV off, or 0.43 without Cr on BN, which was 2.2 eV too low. Three more were stopped unfinished.", "properties": {"electron barrier": {"bar": "missed, with an error in a change of substrate of 0.63 eV, against a bar of 0.40 and 1.31 for predicting no change", "least_change_taken_as_resolved": "0.65 eV"}, "hole barrier": {"bar": "missed, with an error in a change of substrate of 0.80 eV, against a bar of 0.40 and 1.71 for predicting no change", "least_change_taken_as_resolved": "0.8 eV"}}, "failed": {"a barrier's change between two metals on one substrate": "an error of 0.44 eV, against a bar of 0.40 and 0.38 for predicting no change", "work of separation": "an error in a change of 1.04 J/m², against a bar of 0.45 and 0.54 for predicting no change"}}, "known_limit": "Against measurements of liquid metals on crystals with a gap, this method's works of separation did worse than predicting no change. They are those of ideal, clean faces, and can be many times the measured ones, above all on diamond, SiC and nitrides.", "warnings": ["Nothing tests how far the two crystals would react in time, or whether this interface could be grown. Other faces, endings or oxygen contents can give very different values."], "caution": "Some of these results are doubtful; see the notes after them.", "substrate": {"formula": "GeO2", "space_group": "P4_2/mnm", "lattice_lengths_A": [4.4, 4.4, 2.875], "face": "(100)", "cells_in_the_ending": 1, "outer_planes_before_relaxing": "O, Ge at 0.9 Å, O at 1.7 Å, O at 2.2 Å", "on_the_relaxed_bare_face": "each element's outermost atom lies at a depth of 0.0 Å for O and 1.0 Å for Ge", "hse06_gap_eV": 3.75, "r2scan_rvv10_gap_without_spin_orbit_coupling_eV": 2.51, "spin_orbit_coupling_included": true, "bare_ionisation_energy_eV": 9.57, "bare_electron_affinity_eV": 5.82}, "film": {"formula": "Ni3P", "space_group": "I-4", "lattice_lengths_A": [8.844, 8.844, 4.317], "face": "(100)", "cells_in_the_ending": 1, "outer_planes_before_relaxing": "Ni, NiP at 0.4 Å, Ni at 0.7 Å, NiP at 1.3 Å (the cut goes through a plane of Ni₂, and leaves it partly filled, with Ni)", "on_the_relaxed_bare_face": "each element's outermost atom lies at a depth of 0.0 Å for Ni and 0.2 Å for P", "note": "The lattice lengths are the unstrained crystal's, and the bare levels the strained film's.", "bare_work_function_eV": 4.79}, "fit": "1 cell of Ni₃P(100) on 3 of GeO₂(100), with [001] along [010], in 37.9 Å² and 120 atoms; the film is strained by +1.9% and −2.5% in the plane and +0.7% along its normal", "values": {"electron_barrier_eV": -0.04, "hole_barrier_eV": 3.79, "work_of_separation_J_per_m2": 1.33, "shortest_distance_across_A": 1.89, "interface_dipole_eV": -1.0}, "standard_errors": {"electron_barrier_eV": 0.2, "hole_barrier_eV": 0.2, "interface_dipole_eV": 0.2}, "definitions": {"electron_barrier_eV": "The substrate's conduction edge less the Fermi level.", "hole_barrier_eV": "The Fermi level less the substrate's valence edge.", "work_of_separation_J_per_m2": "The energy to part the interface into two relaxed slabs, with the film still strained.", "shortest_distance_across_A": "The shortest distance between an atom of the substrate and one of the film.", "interface_dipole_eV": "How far joining raises the film's levels against the substrate's, from where a common vacuum level puts them.", "standard_errors": "Rough allowances for tied endings, a field in a slab, charge in r²SCAN's bands or a semimetal's gap on the k-mesh. They aren't statistical, and leave out the method's own error."}, "search": ["the learned potential PET-MAD, with D3's dispersion, relaxed 48 placings of 3 pairs of endings, and has a work of separation of 1.44 J/m² for this one", "GeO₂ ends, before relaxing and in one cell of its face, in O, Ge at 0.9 Å, O at 1.7 Å, O at 2.2 Å", "Ni₃P ends, before relaxing and in one cell of its face, in Ni, NiP at 0.4 Å, Ni at 0.7 Å, NiP at 1.3 Å (the cut goes through a plane of Ni₂, and leaves it partly filled, with Ni)"], "other_endings": ["in the same DFT with Ni₃P ending in NiP, Ni at 0.4 Å, Ni₂ at 0.8 Å, Ni at 1.2 Å, which ranks 0.24 J/m² behind: electron barrier 0.50 eV, hole barrier 3.25 eV, dipole −1.48 eV and work of separation 0.99 J/m², with a bare work function of 4.84 eV for Ni₃P and P–O nearest across (its joined cell's furthest atom, of Ge, moved 0.69 Å)", "in the same DFT with Ni₃P ending in Ni₂, NiP at 0.7 Å, NiP at 1.3 Å, Ni₂ at 1.9 Å (the cut goes through a plane of Ni₃, and leaves it partly filled, with Ni₂), which ranks 0.41 J/m² behind: electron barrier −0.29 eV, hole barrier 4.04 eV, dipole −0.79 eV and work of separation 0.91 J/m², with a bare work function of 4.74 eV for Ni₃P and Ni–O nearest across (its joined cell's furthest atom, of O, moved 0.51 Å; less sure, for charge in r²SCAN's own bands and a negative barrier)"], "bonding": "shortest distance across 1.89 Å (Ni–O, the film's atom first); contacts within 1.17 times their covalent radii and 0.7 Å of both atoms' shortest: Ni–O 7.9 per nm² at 1.89–2.00 Å, Ni–Ge 2.6 per nm² at 2.23 Å", "structure": {"cell_A": [[0.0, 4.4, 0.0], [-8.626, 0.0, 0.0], [0.0, 0.0, 44.8]], "symbols": "O Ge O O Ge O O Ge O O Ge O O Ge O O Ge O O Ge O O Ge O O Ge O O Ge O O Ge O O Ge O O Ge O O Ge O O Ge O O Ge O O Ge O O Ge O O Ge O O Ge O O Ge O O Ge O O Ge O O Ge O Ni Ni P Ni Ni P Ni Ni Ni Ni P Ni Ni P Ni Ni Ni Ni P Ni Ni P Ni Ni Ni Ni P Ni Ni P Ni Ni Ni Ni P Ni Ni P Ni Ni Ni Ni P Ni Ni P Ni Ni", "substrate_atoms": 72, "positions_from_the_learned_potential_A": [[-5.75, 1.6, 6.78], [-4.31, 2.12, 7.75], [-5.75, 3.2, 8.52], [-4.31, 0.92, 9.14], [-5.75, 0.0, 9.95], [-4.31, 3.54, 10.8], [-5.75, 1.34, 11.3], [-4.31, 2.2, 12.15], [-5.75, 3.06, 13.01], [-4.31, 0.86, 13.5], [-5.75, 0.0, 14.35], [-4.31, 3.54, 15.21], [-5.75, 1.34, 15.7], [-4.31, 2.2, 16.55], [-5.75, 3.06, 17.41], [-4.31, 0.86, 17.9], [-5.75, 0.0, 18.75], [-4.32, 3.56, 19.65], [-5.75, 1.34, 20.19], [-4.31, 2.22, 20.99], [-5.75, 3.11, 21.9], [-4.26, 0.93, 22.41], [-5.86, 0.07, 23.24], [-3.97, 3.52, 24.24], [-2.88, 1.6, 6.78], [-1.44, 2.12, 7.75], [-2.88, 3.2, 8.52], [-1.44, 0.92, 9.14], [-2.88, 0.0, 9.95], [-1.44, 3.54, 10.8], [-2.88, 1.34, 11.3], [-1.44, 2.2, 12.15], [-2.88, 3.06, 13.01], [-1.44, 0.86, 13.5], [-2.88, 0.0, 14.35], [-1.44, 3.54, 15.21], [-2.88, 1.34, 15.7], [-1.44, 2.2, 16.55], [-2.88, 3.06, 17.41], [-1.44, 0.86, 17.9], [-2.88, 0.0, 18.75], [-1.44, 3.55, 19.61], [-2.89, 1.34, 20.13], [-1.44, 2.19, 20.89], [-2.84, 3.09, 21.8], [-1.44, 0.98, 22.36], [-2.84, 4.35, 23.12], [-1.39, 3.86, 24.18], [-0.0, 1.6, 6.78], [-7.19, 2.12, 7.75], [-8.63, 3.2, 8.52], [-7.19, 0.92, 9.14], [-8.63, 0.0, 9.95], [-7.19, 3.54, 10.8], [-0.0, 1.34, 11.3], [-7.19, 2.2, 12.15], [0.0, 3.06, 13.01], [-7.19, 0.86, 13.5], [0.0, 0.0, 14.35], [-7.19, 3.54, 15.21], [0.0, 1.34, 15.7], [-7.19, 2.2, 16.55], [0.0, 3.06, 17.41], [-7.19, 0.86, 17.9], [0.0, 0.0, 18.75], [-7.18, 3.56, 19.64], [-8.61, 1.33, 20.12], [-7.18, 2.23, 20.96], [-0.04, 3.1, 21.73], [-7.26, 0.99, 22.4], [-0.05, 4.33, 23.05], [-7.39, 3.56, 24.01], [-4.49, 3.85, 38.02], [-6.63, 2.67, 37.69], [-4.62, 1.6, 37.74], [-1.67, 0.27, 37.39], [-2.86, 2.56, 36.9], [-8.29, 3.87, 37.1], [-6.23, 0.45, 36.63], [-8.41, 1.64, 36.34], [-3.66, 0.35, 35.97], [-5.21, 2.62, 35.74], [-1.83, 1.38, 35.46], [-1.16, 3.54, 35.31], [-7.41, 3.6, 34.84], [-6.77, 1.42, 34.72], [-3.34, 2.63, 34.32], [-5.01, 0.33, 34.04], [-0.23, 1.59, 33.88], [-2.39, 0.37, 33.57], [-0.38, 3.75, 33.19], [-5.78, 2.58, 33.12], [-7.16, 0.37, 32.59], [-3.89, 1.56, 32.53], [-1.9, 2.56, 32.13], [-4.04, 3.8, 31.84], [-7.96, 2.51, 31.65], [-0.94, 0.41, 31.35], [-6.16, 3.57, 31.06], [-5.49, 1.36, 30.94], [-3.08, 1.35, 30.36], [-2.41, 3.58, 30.22], [-7.68, 0.36, 29.91], [-0.62, 2.49, 29.59], [-4.56, 3.78, 29.47], [-6.76, 2.55, 29.15], [-4.69, 1.56, 28.85], [-1.41, 0.37, 28.64], [-2.79, 2.61, 28.18], [-8.23, 3.72, 27.97], [-6.21, 0.42, 27.82], [-8.39, 1.54, 27.16], [-3.63, 0.38, 27.3], [-5.17, 2.74, 27.13], [-1.86, 1.41, 26.58], [-1.22, 3.68, 26.32], [-7.33, 3.66, 25.96], [-6.55, 1.58, 25.99], [-3.42, 2.39, 25.62], [-5.04, 0.34, 25.31]], "relaxed_positions_A": [[-5.75, 1.6, 6.78], [-4.31, 2.12, 7.75], [-5.75, 3.2, 8.52], [-4.31, 0.92, 9.14], [-5.75, 0.0, 9.95], [-4.31, 3.54, 10.8], [-5.75, 1.34, 11.3], [-4.31, 2.2, 12.15], [-5.75, 3.06, 13.01], [-4.31, 0.86, 13.5], [-5.75, 0.0, 14.35], [-4.31, 3.54, 15.21], [-5.75, 1.34, 15.7], [-4.31, 2.2, 16.55], [-5.75, 3.06, 17.41], [-4.31, 0.86, 17.9], [-5.75, 0.0, 18.75], [-4.32, 3.54, 19.62], [-5.75, 1.34, 20.15], [-4.31, 2.21, 21.01], [-5.75, 3.1, 21.87], [-4.25, 0.92, 22.38], [-5.87, 0.04, 23.25], [-3.97, 3.45, 24.19], [-2.88, 1.6, 6.78], [-1.44, 2.12, 7.75], [-2.88, 3.2, 8.52], [-1.44, 0.92, 9.14], [-2.88, 0.0, 9.95], [-1.44, 3.54, 10.8], [-2.88, 1.34, 11.3], [-1.44, 2.2, 12.15], [-2.88, 3.06, 13.01], [-1.44, 0.86, 13.5], [-2.88, 0.0, 14.35], [-1.44, 3.54, 15.21], [-2.88, 1.34, 15.7], [-1.44, 2.2, 16.55], [-2.88, 3.06, 17.41], [-1.44, 0.86, 17.9], [-2.88, 0.0, 18.75], [-1.44, 3.54, 19.58], [-2.89, 1.34, 20.09], [-1.44, 2.18, 20.89], [-2.84, 3.1, 21.76], [-1.44, 0.98, 22.33], [-2.84, 4.34, 23.12], [-1.39, 3.86, 24.15], [-0.0, 1.6, 6.78], [-7.19, 2.12, 7.75], [-8.63, 3.2, 8.52], [-7.19, 0.92, 9.14], [-8.63, 0.0, 9.95], [-7.19, 3.54, 10.8], [-0.0, 1.34, 11.3], [-7.19, 2.2, 12.15], [0.0, 3.06, 13.01], [-7.19, 0.86, 13.5], [0.0, 0.0, 14.35], [-7.19, 3.54, 15.21], [0.0, 1.34, 15.7], [-7.19, 2.2, 16.55], [0.0, 3.06, 17.41], [-7.19, 0.86, 17.9], [0.0, 0.0, 18.75], [-7.18, 3.54, 19.61], [-8.61, 1.33, 20.09], [-7.18, 2.22, 20.96], [-0.04, 3.11, 21.7], [-7.27, 0.98, 22.38], [-0.06, 4.32, 23.05], [-7.39, 3.55, 23.99], [-4.5, 3.86, 38.07], [-6.63, 2.68, 37.75], [-4.63, 1.61, 37.8], [-1.67, 0.28, 37.44], [-2.87, 2.57, 36.95], [-8.29, 3.88, 37.15], [-6.24, 0.46, 36.68], [-8.42, 1.65, 36.39], [-3.67, 0.36, 36.02], [-5.21, 2.63, 35.8], [-1.84, 1.39, 35.51], [-1.16, 3.55, 35.37], [-7.42, 3.61, 34.89], [-6.77, 1.43, 34.78], [-3.35, 2.64, 34.37], [-5.02, 0.34, 34.09], [-0.23, 1.6, 33.93], [-2.4, 0.38, 33.62], [-0.39, 3.76, 33.25], [-5.79, 2.59, 33.18], [-7.16, 0.38, 32.65], [-3.89, 1.57, 32.58], [-1.9, 2.57, 32.18], [-4.04, 3.81, 31.89], [-7.97, 2.52, 31.7], [-0.95, 0.42, 31.4], [-6.16, 3.58, 31.11], [-5.5, 1.37, 30.99], [-3.09, 1.36, 30.4], [-2.41, 3.59, 30.25], [-7.69, 0.37, 29.95], [-0.64, 2.5, 29.63], [-4.57, 3.78, 29.52], [-6.78, 2.55, 29.23], [-4.7, 1.55, 28.89], [-1.42, 0.38, 28.66], [-2.82, 2.6, 28.2], [-8.23, 3.7, 28.01], [-6.25, 0.43, 27.87], [-8.4, 1.52, 27.16], [-3.66, 0.38, 27.31], [-5.19, 2.77, 27.21], [-1.86, 1.4, 26.58], [-1.22, 3.66, 26.39], [-7.32, 3.63, 25.99], [-6.51, 1.56, 26.02], [-3.46, 2.39, 25.67], [-5.03, 0.3, 25.3]], "largest_force_eV_per_A": 0.023}, "notes_on_the_results": {"warnings": ["The Fermi level has reached r²SCAN's own conduction band, whose carriers hold it back, so the barriers are less sure. The edges are read just behind the relaxed atoms.", "A negative barrier's size isn't reliable, since the edges were corrected after the charge had settled, and the k-mesh misses the band's extremum. It means that there is little or no barrier, and that the other is about the gap."]}, "run_times": ["structure search with the learned potential PET-MAD and D3 (120 atoms): 323 s on 16 vCPUs (Intel Xeon).", "r²SCAN+rVV10 potentials and edges of a bulk crystal in our DFT code (6 atoms): 4 s on 16 vCPUs (AMD EPYC).", "HSE06 band edges of a bulk crystal in our DFT code (6 atoms): 5 s on 16 vCPUs (AMD EPYC).", "r²SCAN+rVV10 relaxation of a slab in our DFT code, 7 runs (48 to 120 atoms): 61 to 900 s each on 16 vCPUs (AMD EPYC, Intel Xeon).", "r²SCAN+rVV10 single point of a slab in our DFT code, 7 runs (48 to 120 atoms): 67 to 349 s each on 16 vCPUs (AMD EPYC, Intel Xeon)."]}